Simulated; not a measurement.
{"property": "energy of slip along a plane", "host": "AlAs", "host_structure": "zinc-blende", "slip": "slip by 1/2[1 -1 0] on (1 1 1), in the shuffle set", "condition": "+3% of normal strain", "series": ["The slip by 1/2[1 -1 0] on (1 1 1), in the shuffle set in zinc-blende AlAs, by normal strain"], "definition": "It's the generalised stacking-fault energy: the excess over the perfect crystal, for each unit of area, as the crystal above a plane slips on that below. Its highest value is the unstable fault energy, and isn't a dislocation's Peierls barrier. On the straight path the atoms and the cell relax only along the normal. Its second half mirrors its first. On the free path they also relax sideways, at right angles to the vector. No atom relaxes along the vector, and the plane keeps its smallest cell, so a lower route may exist. The strain lies along the normal, with the plane's lattice held. Every functional's energy is at r²SCAN's constant normal stress, and counts the work done against that, which is most of the strain's effect, so their agreement on it says little.", "method": "r²SCAN, with plane waves and PAW, in a leaning periodic cell of 14 atoms with no vacuum, and one slip plane in its 24 Å. The learned potential PET-MAD mapped 165 shifts, up to 1.4 Å to either side of the straight path, in the unstrained neutral crystal. Its lowest route gave the free path's starts. The plane waves faded out smoothly about a cutoff of 390 eV, with Gaussian smearing of 0.05 eV, and energies are taken to zero width. It was relaxed on 7×7×1 k-points, and its energy is on 12×12×1. The DFT code's search for lower electronic states ran on each final structure, and included magnetic ones. HSE06, PBEsol and LDA repeated the highest points as single points on r²SCAN's structures, at 300, 300 and 300 eV. The structures were scaled by 0.999 for PBEsol and 0.991 for LDA, which brings the pure host to that functional's own volume. HSE06 took the coarser mesh, and its energies add r²SCAN's change from that to the finer one. There is no spin–orbit coupling, and no vibration or temperature. Neighbours are listed out to 3.00 Å, or to 1.22 times the nearest one's distance if that is more.", "known_errors": "The energy of slip hasn't been checked against measurements. Cells half as long again moved six curves' tops by 0.3% on average. A search on a wider grid, with about four times the points, found no lower unbroken path for any of 20 curves drawn at random. The effect of strain or of carriers hasn't been checked against measurements.", "geometry_r2SCAN": {"vector_in_the_printed_cells_ang": [2.008, -3.478, 0.0], "its_length_ang": 4.016, "gap_between_the_atomic_planes_ang": 2.509}, "straight_path": {"highest_energy_mJ_per_m2": {"r2SCAN": 1252, "HSE06": 1242, "PBEsol": 1038, "LDA": 1076}, "agreement": "The methods agree on the sign. They span 214, or 19% of their mean size.", "its_share_of_the_vector": 0.5, "steepest_slope_r2SCAN_GPa": 10.34, "curve_r2SCAN": {"share_of_the_vector": [0.071, 0.143, 0.214, 0.286, 0.357, 0.429, 0.5], "energy_mJ_per_m2": [40.3, 161, 360, 624, 918, 1159, 1252], "restoring_stress_GPa": [2.81, 5.6, 8.2, 10.06, 9.91, 6.28, 0.0], "expansion_along_the_normal_ang": [0.0, 0.0, -0.01, 0.0, 0.01, 0.04, 0.05], "gap_on_the_mesh_eV": [1.72, 1.6, 1.45, 1.26, 1.06, 0.91, 0.95], "shortest_distance_across_the_plane_ang": ["Al–As 2.52", "Al–As 2.54", "Al–As 2.59", "Al–As 2.66", "Al–As 2.78", "Al–As 2.93", "Al–As 3.11"]}, "at_the_highest_point_r2SCAN": {"on_the_coarser_mesh_mJ_per_m2": 1262, "nearest_inequivalent_atoms": [{"element": "Al", "height_ang": -4.65, "neighbours_ang": "3 As at 2.475, 1 As at 2.530", "bader_charge_e": 2.06}, {"element": "As", "height_ang": -2.12, "neighbours_ang": "3 Al at 2.498, 1 Al at 2.530", "bader_charge_e": -2.01}, {"element": "Al", "height_ang": -1.19, "neighbours_ang": "3 As at 2.498", "bader_charge_e": 1.91}, {"element": "As", "height_ang": 1.19, "neighbours_ang": "3 Al at 2.506", "bader_charge_e": -1.93}, {"element": "Al", "height_ang": 2.14, "neighbours_ang": "3 As at 2.506, 1 As at 2.516", "bader_charge_e": 2.03}, {"element": "As", "height_ang": 4.66, "neighbours_ang": "3 Al at 2.474, 1 Al at 2.516", "bader_charge_e": -2.07}], "cell_ang": [[4.016, 0.0, 0.0], [2.008, 3.478, 0.0], [-1.004, -0.58, 23.689]], "atoms_ang": ["As 0.000 0.000 1.229", "Al 2.008 1.159 2.095", "As 2.008 1.159 4.609", "Al 4.016 2.318 5.475", "As 4.016 2.318 8.004", "Al 0.000 0.000 8.935", "As 3.012 1.739 11.312", "Al 5.019 2.898 12.264", "As 5.019 2.898 14.780", "Al 1.004 0.580 15.644", "As 1.004 0.580 18.159", "Al 3.012 1.739 19.025", "As 3.012 1.739 21.538", "Al 5.019 2.898 22.404"]}}, "free_path": {"highest_energy_mJ_per_m2": {"r2SCAN": 1175, "HSE06": 1166, "PBEsol": 962, "LDA": 995}, "agreement": "The methods agree on the sign. They span 213, or 20% of their mean size.", "its_share_of_the_vector": 0.5, "curve_r2SCAN": {"share_of_the_vector": [0.071, 0.143, 0.214, 0.286, 0.357, 0.429, 0.5, 0.571, 0.643, 0.714, 0.786, 0.857, 0.929], "energy_mJ_per_m2": [40.2, 160, 355, 608, 880, 1095, 1175, 1095, 880, 608, 355, 160, 40.2], "restoring_stress_GPa": [2.81, 5.53, 7.96, 9.52, 9.02, 5.46, 0.0, -5.46, -9.02, -9.52, -7.96, -5.53, -2.81], "expansion_along_the_normal_ang": [0.0, 0.0, -0.01, -0.02, -0.03, -0.03, -0.03, -0.03, -0.03, -0.02, -0.01, 0.0, 0.0], "move_to_the_side_ang": [-0.01, -0.05, -0.12, -0.22, -0.32, -0.44, -0.49, -0.44, -0.32, -0.22, -0.12, -0.05, -0.01], "gap_on_the_mesh_eV": [1.72, 1.59, 1.43, 1.22, 1.02, 0.92, 1.0, 0.92, 1.02, 1.22, 1.43, 1.59, 1.72], "shortest_distance_across_the_plane_ang": ["Al–As 2.52", "Al–As 2.54", "Al–As 2.58", "Al–As 2.66", "Al–As 2.76", "Al–As 2.90", "Al–As 3.08", "Al–As 2.90", "Al–As 2.76", "Al–As 2.66", "Al–As 2.58", "Al–As 2.54", "Al–As 2.52"]}, "at_the_highest_point_r2SCAN": {"on_the_coarser_mesh_mJ_per_m2": 1186, "nearest_inequivalent_atoms": [{"element": "Al", "height_ang": -4.6, "neighbours_ang": "3 As at 2.476, 1 As at 2.524", "bader_charge_e": 2.07}, {"element": "As", "height_ang": -2.08, "neighbours_ang": "1 Al at 2.455, 2 Al at 2.515, 1 Al at 2.524", "bader_charge_e": -2.02}, {"element": "Al", "height_ang": -1.16, "neighbours_ang": "1 As at 2.455, 2 As at 2.515", "bader_charge_e": 1.93}, {"element": "As", "height_ang": 1.16, "neighbours_ang": "1 Al at 2.479, 2 Al at 2.526", "bader_charge_e": -1.94}, {"element": "Al", "height_ang": 2.12, "neighbours_ang": "1 As at 2.479, 1 As at 2.512, 2 As at 2.526", "bader_charge_e": 2.03}, {"element": "As", "height_ang": 4.63, "neighbours_ang": "3 Al at 2.475, 1 Al at 2.512", "bader_charge_e": -2.08}], "cell_ang": [[4.016, 0.0, 0.0], [2.008, 3.478, 0.0], [-1.424, -0.822, 23.612]], "atoms_ang": ["As 0.116 0.067 1.271", "Al 2.124 1.226 2.137", "As 2.132 1.231 4.650", "Al 4.142 2.391 5.518", "As 4.019 2.320 8.037", "Al -0.034 -0.019 8.958", "As 2.709 1.564 11.273", "Al 4.687 2.706 12.236", "As 4.724 2.728 14.748", "Al 0.708 0.409 15.613", "As 0.705 0.407 18.126", "Al 2.713 1.566 18.993", "As 2.710 1.564 21.505", "Al 4.717 2.724 22.371"]}}, "perfect_crystal_r2SCAN": {"space_group": "F-43m (216)", "unstrained_cell_to_which_the_indices_refer": {"a_ang": 5.679, "b_ang": 5.679, "c_ang": 5.679, "alpha": 90.0, "beta": 90.0, "gamma": 90.0}, "bulk_modulus_at_fixed_shape_and_sites_GPa": 76, "unstrained_gap_eV": 1.81, "stress_xx_yy_zz_GPa_tension_positive": [1.0, 1.0, 4.3], "atoms": [{"element": "As", "neighbours_ang": "3 Al at 2.476, 1 Al at 2.509", "bader_charge_e": -2.08}, {"element": "Al", "neighbours_ang": "3 As at 2.476, 1 As at 2.509", "bader_charge_e": 2.08}]}, "run_times": ["r²SCAN relaxation of the perfect crystal, in the DFT code (2 atoms): 7 s on 8 vCPUs (AMD EPYC).", "a search of paths of slip on the learned potential PET-MAD (8 atoms): 29 s on 16 vCPUs (AMD EPYC).", "r²SCAN single points of the perfect crystal, in the DFT code (14 atoms): 76 s on 8 vCPUs (Intel Xeon).", "r²SCAN relaxations and single points along a slip, in the DFT code, 3 runs (14 atoms): 76 to 1,053 s each on 16 vCPUs (AMD EPYC 9755, Intel Xeon, Intel Xeon Platinum 8259CL).", "HSE06 single points on r²SCAN's structures, in the DFT code (14 atoms): 94 s on 16 vCPUs (AMD EPYC).", "PBEsol search for the perfect crystal's volume, in the DFT code (2 atoms): 4 s on 8 vCPUs (AMD EPYC).", "PBEsol single points on r²SCAN's structures, in the DFT code (14 atoms): 23 s on 16 vCPUs (AMD EPYC).", "LDA search for the perfect crystal's volume, in the DFT code (2 atoms): 10 s on 8 vCPUs (Intel Xeon).", "LDA single points on r²SCAN's structures, in the DFT code (14 atoms): 105 s on 16 vCPUs (Intel Xeon)."]}